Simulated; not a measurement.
{"series": "Local modes of v_O–H_i in polar orthorhombic HfO₂, by charge", "what_changes": "the charge", "about": "These values are gathered from the members' own records, and the series may have further members that aren't given here. A pair of members is compared in the methods that have both. The methods disagree on it if two put it in opposite orders, each by more than any stated margin, and it's otherwise too close to tell if one is within that margin. Signs are counted likewise. A percentage is null where the mean size is within the margin. Agreement between methods doesn't show that they're right.", "quantities": [{"quantity": "the harmonic wavenumber of the highest local vibrational mode of the defect's light atoms and their neighbours, in cm⁻¹", "methods_and_checks": ["Plane-wave PAW DFT in VASP, by finite displacements, in cells of 64 to 224 sites. Each method relaxes the defect itself, on one fixed lattice. A mode counts as local only outside the host's phonon bands, so a defect with none may still vibrate faster than one whose mode lies in a gap between them. Another method's value is for the mode that is highest in r²SCAN, though it may not be that method's own highest. It's r²SCAN's value times their ratio, which may be from a smaller cell or fewer k-points. A small v is a vacancy. For modes of H, r²SCAN passed a check against 43 measured lines, mostly stretches, in Si, Ge, III–V and II–VI compounds and oxides. Taking the anharmonic fundamental where one is given, it was 3.3% off on average and 12% at worst, and its changes between defects in one host were 15% off, with the right sign in all 61 that were over 3%. Ten of those stretches have only a harmonic value, which was 5% too high on average. With the same anharmonic shifts, HSE06 was about 4% off (mostly too high), PBEsol 6% (mostly too low) and RPBE 3%."], "members": [{"member": "-3", "note": "In r²SCAN it lies 137% above the host's phonon bands. The light atom with the largest share is H (99%), which is nearest to Hf at 1.87 Å and Hf at 1.92 Å. Its form may be metastable in r²SCAN.", "r²SCAN": 1865.0, "HSE06": 1847.0, "PBEsol": 1810.0, "RPBE": 1858.0}, {"member": "-1", "note": "In r²SCAN it lies 112% above the host's phonon bands. The light atom with the largest share is H (99%), which is nearest to Hf at 1.94 Å and Hf at 1.94 Å.", "r²SCAN": 1671.0, "HSE06": 1653.0, "PBEsol": 1642.0, "RPBE": 1669.0}, {"member": "+1", "note": "In r²SCAN it lies 67% above the host's phonon bands. The light atom with the largest share is H (98%), which is nearest to Hf at 2.10 Å and Hf at 2.23 Å. The H is substitutional.", "r²SCAN": 1311.0, "HSE06": 1308.0, "PBEsol": 1273.0, "RPBE": 1326.0}], "agreement": {"margin": 10.0, "all methods": {"on_each_member's_sign": {"agree": 3, "disagree": 0}, "on_each_pair's_order": {"agree": 3, "disagree": 0}}, "HSE06 against r²SCAN": {"on_each_member's_sign": {"agree": 3, "disagree": 0}, "on_each_pair's_order": {"agree": 3, "disagree": 0}, "mean_difference": -13.0, "mean_absolute_difference_as_percent_of_the_mean_size": 0.8, "mean_absolute_difference_in_changes_between_members_as_percent_of_their_mean_size": 2.7}, "PBEsol against r²SCAN": {"on_each_member's_sign": {"agree": 3, "disagree": 0}, "on_each_pair's_order": {"agree": 3, "disagree": 0}, "mean_difference": -40.7, "mean_absolute_difference_as_percent_of_the_mean_size": 2.5, "mean_absolute_difference_in_changes_between_members_as_percent_of_their_mean_size": 4.7}, "RPBE against r²SCAN": {"on_each_member's_sign": {"agree": 3, "disagree": 0}, "on_each_pair's_order": {"agree": 3, "disagree": 0}, "mean_difference": 2.0, "mean_absolute_difference_as_percent_of_the_mean_size": 0.5, "mean_absolute_difference_in_changes_between_members_as_percent_of_their_mean_size": 4.0}}}]}